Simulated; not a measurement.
{"formula": "Bi(CO3)F", "space_group": "P-62m", "property": "infrared spectrum", "method": {"name": "r²SCAN, from the harmonic vibrations at Γ and the Born charges", "program": "dft", "known_error": "In our tests of r²SCAN on 200 measured infrared and Raman lines of 41 crystals, half of the frequencies were within 1.6% and nine in ten within 7%, soft ones worst, but no intensity was compared with a measurement."}, "notes": ["By symmetry, the optical modes are 5A1′ + 6E″, seen in Raman spectra alone; 6A2″, seen in infrared spectra alone; 11E′, seen in both Raman and infrared spectra; and 2A1″ + 4A2′, seen in neither.", "Only a few kinds of bond are examined in naming a mode's motion, so it may also stretch others.", "The lines are at their harmonic, transverse frequencies, and a negative one is imaginary. Stability away from Γ wasn't calculated. Intensities are areas, averaged over directions and for a mole of the formula as it's written. A relative one has the largest as 100, and is null where symmetry forbids the line. Brackets give the direction of the field that is absorbed. Only the main shares of the kinetic energy are given.", "The values leave out spin–orbit coupling.", "The remaining notes are on the crystal's structure and ground state.", "With spin–orbit coupling a gap in r²SCAN is usually too narrow, so it needn't be nearer the real one than the gap without."], "values": {"infrared_active_lines": 17, "strongest_line_cm-1": null, "as_calculated_for_the_unstable_structure": {"strongest_line_cm-1": 1429, "its_intensity_km_per_mol": 2607, "total_intensity_km_per_mol": 6132, "highest_polar_longitudinal_frequency_cm-1": 1565, "lines": [{"frequency_cm-1": -128, "symmetry": "A2″ (∥ c)", "relative_intensity": 9, "raman_active": false, "kinetic_energy": "O 77%, F 18%", "motion": "turns CO₃ groups"}, {"frequency_cm-1": -46, "symmetry": "E″", "relative_intensity": null, "raman_active": true, "kinetic_energy": "Bi 61%, O 39%"}, {"frequency_cm-1": -29, "symmetry": "E′ (⊥ c)", "relative_intensity": 36, "raman_active": true, "kinetic_energy": "O 49%, Bi 28%"}, {"frequency_cm-1": 43, "symmetry": "E″", "relative_intensity": null, "raman_active": true, "kinetic_energy": "O 62%, Bi 37%", "motion": "turns CO₃ groups"}, {"frequency_cm-1": 87, "symmetry": "A2″ (∥ c)", "relative_intensity": 19, "raman_active": false, "kinetic_energy": "O 63%, Bi 23%", "motion": "shifts CO₃ groups"}, {"frequency_cm-1": 100, "symmetry": "A2′", "relative_intensity": null, "raman_active": false, "kinetic_energy": "Bi 91%"}, {"frequency_cm-1": 105, "symmetry": "A1′", "relative_intensity": null, "raman_active": true, "kinetic_energy": "Bi 63%, O 31%"}, {"frequency_cm-1": 106, "symmetry": "E′ (⊥ c)", "relative_intensity": 0, "raman_active": true, "kinetic_energy": "Bi 84%"}, {"frequency_cm-1": 124, "symmetry": "A2′", "relative_intensity": null, "raman_active": false, "kinetic_energy": "O 99%", "motion": "turns CO₃ groups"}, {"frequency_cm-1": 124, "symmetry": "A1″", "relative_intensity": null, "raman_active": false, "kinetic_energy": "F 82%, O 18%"}, {"frequency_cm-1": 159, "symmetry": "E′ (⊥ c)", "relative_intensity": 0, "raman_active": true, "kinetic_energy": "O 63%, C 16%", "motion": "shifts CO₃ groups"}, {"frequency_cm-1": 168, "symmetry": "E″", "relative_intensity": null, "raman_active": true, "kinetic_energy": "O 83%, C 17%", "motion": "shifts CO₃ groups"}, {"frequency_cm-1": 177, "symmetry": "A1′", "relative_intensity": null, "raman_active": true, "kinetic_energy": "O 52%, Bi 36%", "motion": "shifts CO₃ groups"}, {"frequency_cm-1": 182, "symmetry": "A2″ (∥ c)", "relative_intensity": 0, "raman_active": false, "kinetic_energy": "F 86%"}, {"frequency_cm-1": 202, "symmetry": "E′ (⊥ c)", "relative_intensity": 0, "raman_active": true, "kinetic_energy": "O 80%", "motion": "turns CO₃ groups"}, {"frequency_cm-1": 213, "symmetry": "A2′", "relative_intensity": null, "raman_active": false, "kinetic_energy": "O 70%, C 21%", "motion": "shifts CO₃ groups"}, {"frequency_cm-1": 236, "symmetry": "A2″ (∥ c)", "relative_intensity": 0, "raman_active": false, "kinetic_energy": "F 83%, O 16%"}, {"frequency_cm-1": 256, "symmetry": "E″", "relative_intensity": null, "raman_active": true, "kinetic_energy": "O 98%", "motion": "turns CO₃ groups"}, {"frequency_cm-1": 263, "symmetry": "E′ (⊥ c)", "relative_intensity": 0, "raman_active": true, "kinetic_energy": "F 94%", "motion": "stretches Bi–F"}, {"frequency_cm-1": 297, "symmetry": "A1″", "relative_intensity": null, "raman_active": false, "kinetic_energy": "O 82%, F 18%", "motion": "turns CO₃ groups"}, {"frequency_cm-1": 333, "symmetry": "E′ (⊥ c)", "relative_intensity": 5, "raman_active": true, "kinetic_energy": "F 75%, O 21%", "motion": "stretches Bi–F"}, {"frequency_cm-1": 412, "symmetry": "E′ (⊥ c)", "relative_intensity": 3, "raman_active": true, "kinetic_energy": "F 84%", "motion": "stretches Bi–F"}, {"frequency_cm-1": 656, "symmetry": "E′ (⊥ c)", "relative_intensity": 0, "raman_active": true, "kinetic_energy": "O 91%", "motion": "bends CO₃ groups"}, {"frequency_cm-1": 670, "symmetry": "A1′", "relative_intensity": null, "raman_active": true, "kinetic_energy": "O 90%", "motion": "bends CO₃ groups"}, {"frequency_cm-1": 714, "symmetry": "E″", "relative_intensity": null, "raman_active": true, "kinetic_energy": "O 92%", "motion": "bends CO₃ groups"}, {"frequency_cm-1": 724, "symmetry": "A2″ (∥ c)", "relative_intensity": 2, "raman_active": false, "kinetic_energy": "O 91%", "motion": "bends CO₃ groups"}, {"frequency_cm-1": 851, "symmetry": "E′ (⊥ c)", "relative_intensity": 3, "raman_active": true, "kinetic_energy": "C 77%, O 23%", "motion": "bends CO₃ groups"}, {"frequency_cm-1": 859, "symmetry": "A2′", "relative_intensity": null, "raman_active": false, "kinetic_energy": "C 76%, O 24%", "motion": "bends CO₃ groups"}, {"frequency_cm-1": 1108, "symmetry": "A1′", "relative_intensity": null, "raman_active": true, "kinetic_energy": "O 99%", "motion": "stretches C–O symmetrically"}, {"frequency_cm-1": 1109, "symmetry": "E′ (⊥ c)", "relative_intensity": 0, "raman_active": true, "kinetic_energy": "O 100%", "motion": "stretches C–O symmetrically"}, {"frequency_cm-1": 1384, "symmetry": "A1′", "relative_intensity": null, "raman_active": true, "kinetic_energy": "C 72%, O 28%", "motion": "stretches C–O antisymmetrically"}, {"frequency_cm-1": 1429, "symmetry": "A2″ (∥ c)", "relative_intensity": 100, "raman_active": false, "kinetic_energy": "C 75%, O 25%", "motion": "stretches C–O antisymmetrically"}, {"frequency_cm-1": 1438, "symmetry": "E″", "relative_intensity": null, "raman_active": true, "kinetic_energy": "C 75%, O 25%", "motion": "stretches C–O antisymmetrically"}, {"frequency_cm-1": 1441, "symmetry": "E′ (⊥ c)", "relative_intensity": 56, "raman_active": true, "kinetic_energy": "C 71%, O 28%", "motion": "stretches C–O antisymmetrically"}]}}, "structure": {"cell": {"a": 7.118, "c": 4.836}, "sites": [["Bi", "3f", 0.3235, 0, 0], ["C", "3g", 0.6077, 0, 0.5], ["O", "3g", 0.4258, 0, 0.5], ["O", "6i", 0.6931, 0, 0.2677], ["F", "1a", 0, 0, 0], ["F", "2c", "1/3", "2/3", 0]], "relaxed_in": "r²SCAN", "starting_structure": "a guess, made by putting other elements into another crystal's structure, and relaxing or resizing it with learned potentials"}, "ground_state": {"method": "r²SCAN", "program": "dft", "energy_above_hull_meV_per_atom": 13, "magnetic_order": "none"}, "notes_on_the_results": {"notes": ["No line or strength counts as a value, since the structure is unstable.", "The Born charges, as means over directions and each element's atoms, are 5.33 for Bi, 2.49 for C, −2.02 for O and −1.75 for F. A line's dipole needn't follow from the mean Born charges, since their principal values run from 0.03 to 4.19 for C, from −3.63 to −0.47 for O and from −2.44 to −0.53 for F.", "An imaginary frequency means that in r²SCAN the crystal would distort along that vibration. Moving the atoms along the vibration at 128i cm⁻¹ would lower the space group to P31m.", "The remaining notes are on the crystal's structure and ground state.", "Without spin–orbit coupling, a wide gap in r²SCAN of an oxide of Bi is typically within about 10% of the measured edge of absorption."]}, "run_times": {"this_property": ["r²SCAN DFPT Γ-point phonons, permittivity and Born charges with their ground state (18 atoms, 80 k-points, further k-points of its own for the field's response): 31 s on 16 vCPUs (AMD EPYC)."]}}